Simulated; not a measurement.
{"material": "Ccce AuSn₄(010) on P4₂/m PdS(001)", "family": "metals on semiconductors and insulators", "design": {"substrate": "PdS", "film": "AuSn4", "fit": 1}, "method": "One abrupt interface between two stoichiometric slabs in vacuum, at 0 K, with the film strained to the substrate. Indices are on the axes of each space group's standard setting. Each crystal was relaxed beforehand in r²SCAN+rVV10 in VASP. The learned potential PET-MAD ranked its faces and endings, and with D3 chose the arrangement, and but for magnetic metals and some other magnets set the film's thinning and inner displacements and each slab's far face, which DFT holds as they are. r²SCAN+rVV10 in our DFT code (PAW, 480 eV, dipole correction) relaxed up to 6 Å on each side of the interface, and the same atoms of each slab alone, for up to three pairs of endings. The values are those of the pair with the highest work of separation less the cost of its two cuts, which is the potential's less what the bare slabs gain in DFT. Band edges are those of the unstrained bulk crystals in HSE06, plus any spin–orbit shift from r²SCAN in VASP, lined up by the atoms' potentials in each slab's middle, and followed to the interface along any field there.", "check_against_measurements": {"summary": "The barriers were compared with published measurements on 249 pairs, whatever face was measured and with a pair's two barriers related by its measured gap, and were 0.45 eV off for electrons and 0.53 for holes (root mean square), with the largest misses on wide gaps. Their differences between two substrates under one metal beat predicting none, though for electrons only narrowly without the gaps of over 5 eV, but those between two metals on one substrate didn't: they were 0.44 eV off against 0.38, though 70% of those measured at 0.2 eV or more had the right sign. The works were compared with those of 62 pairs, mostly from liquid drops on ceramics or glass and then raised by 28% (the median by which the solid metals' calculated surface energies exceed their liquids' measured surface tensions), and were 0.76 J/m² too high on average, most of all on nitrides, SiC and diamond, and their differences were worse than predicting none (1.04 against 0.54 J/m²). The dipole is unchecked. Where two metals' barriers were calculated to differ by 0.65 eV or more, the measured difference was typically a third of that, so a ranking of metals is the calculation's, and may not hold in real contacts. The 25 electron barriers that were calculated at 0.6 eV or less, with 1.5 eV or more for holes, were 0.5 eV too low on average. About a fifth of the library was added after this comparison: most of its magnets, ordered alloys and semimetals, every crystal of over 24 atoms, and those with Pr, Nd or a noble gas. Eleven electron barriers with those metals, seven of them Cr's, were then 0.77 eV off, or 0.43 without Cr on BN, which was 2.2 eV too low. Three more were stopped unfinished.", "properties": {"electron barrier": {"bar": "missed, with an error in a change of substrate of 0.63 eV, against a bar of 0.40 and 1.31 for predicting no change", "least_change_taken_as_resolved": "0.65 eV"}, "hole barrier": {"bar": "missed, with an error in a change of substrate of 0.80 eV, against a bar of 0.40 and 1.71 for predicting no change", "least_change_taken_as_resolved": "0.8 eV"}}, "failed": {"a barrier's change between two metals on one substrate": "an error of 0.44 eV, against a bar of 0.40 and 0.38 for predicting no change", "work of separation": "an error in a change of 1.04 J/m², against a bar of 0.45 and 0.54 for predicting no change"}}, "known_limit": "Against measurements of liquid metals on crystals with a gap, this method's works of separation did worse than predicting no change. They are those of ideal, clean faces, and can be many times the measured ones, above all on diamond, SiC and nitrides.", "warnings": ["Nothing tests how far the two crystals would react in time, or whether this interface could be grown. Other faces, endings or oxygen contents can give very different values."], "caution": "Some of these results are doubtful; see the notes after them.", "substrate": {"formula": "PdS", "space_group": "P4_2/m", "lattice_lengths_A": [6.448, 6.448, 6.615], "face": "(001)", "cells_in_the_ending": 2, "outer_planes_before_relaxing": "Pd₃, Pd₂S₈ at 1.7 Å", "on_the_relaxed_bare_face": "each element's outermost atom lies at a depth of 0.0 Å for Pd and 0.3 Å for S", "hse06_gap_eV": 0.88, "r2scan_rvv10_gap_without_spin_orbit_coupling_eV": 0.17, "spin_orbit_coupling_included": true, "bare_ionisation_energy_eV": 6.24, "bare_electron_affinity_eV": 5.36}, "film": {"formula": "AuSn4", "space_group": "Ccce", "lattice_lengths_A": [6.533, 11.803, 6.516], "face": "(010)", "cells_in_the_ending": 1, "outer_planes_before_relaxing": "Au, Sn₄ at 1.5 Å (the cut goes through a plane of Au₂, and leaves it partly filled, with Au)", "on_the_relaxed_bare_face": "each element's outermost atom lies at a depth of 0.0 Å for Sn and 1.4 Å for Au", "note": "The lattice lengths are the unstrained crystal's, and the bare levels the strained film's.", "bare_work_function_eV": 4.28}, "fit": "2 cells of AuSn₄(010) on 2 of PdS(001), with [101] along [110], in 83.1 Å² and 152 atoms; the film is strained by −1.0% and −1.3% in the plane and +1.6% along its normal", "values": {"electron_barrier_eV": -0.12, "hole_barrier_eV": 1.0, "work_of_separation_J_per_m2": 1.6, "shortest_distance_across_A": 2.51, "interface_dipole_eV": -0.95}, "standard_errors": {"electron_barrier_eV": 0.2, "hole_barrier_eV": 0.2, "interface_dipole_eV": 0.2}, "definitions": {"electron_barrier_eV": "The substrate's conduction edge less the Fermi level.", "hole_barrier_eV": "The Fermi level less the substrate's valence edge.", "work_of_separation_J_per_m2": "The energy to part the interface into two relaxed slabs, with the film still strained.", "shortest_distance_across_A": "The shortest distance between an atom of the substrate and one of the film.", "interface_dipole_eV": "How far joining raises the film's levels against the substrate's, from where a common vacuum level puts them.", "standard_errors": "Rough allowances for tied endings, a field in a slab, charge in r²SCAN's bands or a semimetal's gap on the k-mesh. They aren't statistical, and leave out the method's own error."}, "search": ["the learned potential PET-MAD, with D3's dispersion, relaxed 32 placings, and has a work of separation of 1.62 J/m² for this one", "PdS(001) is made neutral by a partly filled outer plane, and ends, before relaxing and in 2 cells of its face, in Pd₃, Pd₂S₈ at 1.7 Å", "AuSn₄ ends, before relaxing and in one cell of its face, in Au, Sn₄ at 1.5 Å (the cut goes through a plane of Au₂, and leaves it partly filled, with Au)"], "other_endings": [], "bonding": "shortest distance across 2.51 Å (Sn–S, the film's atom first); contacts within 1.17 times their covalent radii and 0.7 Å of both atoms' shortest: Sn–S 6.0 per nm² at 2.51–2.75 Å, Sn–Pd 13.2 per nm² at 2.58–2.94 Å, Au–Pd 1.2 per nm² at 2.82 Å", "structure": {"cell_A": [[6.448, 6.448, 0.0], [-6.448, 6.448, 0.0], [0.0, 0.0, 48.0]], "symbols": "Pd Pd Pd S S S S Pd Pd S S S S Pd Pd Pd Pd Pd Pd S S S S Pd Pd S S S S Pd Pd Pd Pd Pd Pd S S S S Pd Pd S S S S Pd Pd Pd Pd Pd Pd S S S S Pd Pd S S S S Pd Pd Pd Pd Pd Pd S S S S Pd Pd S S S S Pd Pd Pd Pd Pd Pd S S S S Pd Pd S S S S Pd Pd Pd Pd Pd Pd S S S S Pd Pd S S S S Pd Pd Pd Au Sn Sn Sn Sn Sn Sn Sn Sn Au Au Sn Sn Sn Sn Sn Sn Sn Sn Au Au Sn Sn Sn Sn Sn Sn Sn Sn Au Au Sn Sn Sn Sn Sn Sn Sn Sn Au", "substrate_atoms": 112, "positions_from_the_learned_potential_A": [[3.25, 3.26, 7.57], [-2.42, 5.81, 7.21], [-3.04, 3.17, 7.63], [2.31, 5.37, 7.8], [-1.88, 7.77, 8.08], [-4.46, 5.19, 7.93], [4.33, 7.51, 7.9], [-0.01, 0.05, 8.03], [0.21, 6.35, 7.96], [1.32, 1.99, 8.19], [-1.2, 10.93, 8.19], [1.33, 8.43, 8.19], [-0.84, 4.19, 7.63], [0.03, 9.65, 9.71], [3.51, 4.94, 9.77], [-3.45, 8.02, 9.83], [0.0, 3.24, 9.63], [-3.1, 4.89, 9.81], [3.01, 7.95, 9.8], [-1.2, 10.89, 11.27], [1.19, 2.03, 11.25], [-1.25, 4.44, 11.2], [1.23, 8.42, 11.28], [-6.44, 6.45, 11.43], [-0.01, 6.42, 11.41], [-1.98, 7.68, 11.59], [1.99, 5.21, 11.55], [4.48, 7.67, 11.58], [-4.46, 5.21, 11.6], [3.22, 6.45, 13.07], [1.66, 3.43, 13.07], [-1.66, 9.47, 13.07], [-3.22, 6.45, 13.07], [1.66, 9.87, 13.07], [-1.66, 3.02, 13.07], [1.98, 5.2, 14.59], [-1.98, 7.69, 14.59], [-4.46, 5.2, 14.59], [4.46, 7.69, 14.59], [0.0, 0.0, 14.73], [0.0, 6.45, 14.73], [1.25, 1.98, 14.87], [-1.25, 10.91, 14.87], [1.25, 8.43, 14.87], [-1.25, 4.46, 14.87], [-0.0, 9.67, 16.38], [3.43, 4.79, 16.38], [-3.43, 8.11, 16.38], [0.0, 3.22, 16.38], [-3.02, 4.79, 16.38], [3.02, 8.11, 16.38], [-1.25, 10.91, 17.9], [1.25, 1.98, 17.9], [-1.25, 4.46, 17.9], [1.25, 8.43, 17.9], [0.0, 0.0, 18.04], [0.0, 6.45, 18.04], [-1.98, 7.69, 18.17], [1.98, 5.2, 18.17], [4.46, 7.69, 18.17], [-4.46, 5.2, 18.17], [3.22, 6.45, 19.69], [1.66, 3.43, 19.69], [-1.66, 9.47, 19.69], [-3.22, 6.45, 19.69], [1.66, 9.87, 19.69], [-1.66, 3.02, 19.69], [1.98, 5.2, 21.2], [-1.98, 7.69, 21.2], [-4.46, 5.2, 21.2], [4.46, 7.69, 21.2], [0.0, 0.0, 21.34], [0.0, 6.45, 21.34], [1.25, 1.98, 21.48], [-1.25, 10.91, 21.48], [1.25, 8.43, 21.48], [-1.25, 4.46, 21.48], [-0.0, 9.67, 23.0], [3.43, 4.79, 23.0], [-3.43, 8.11, 23.0], [0.0, 3.22, 23.0], [-3.02, 4.79, 23.0], [3.02, 8.11, 23.0], [-1.25, 10.91, 24.51], [1.24, 1.97, 24.51], [-1.24, 4.48, 24.51], [1.26, 8.45, 24.53], [-0.0, 12.89, 24.67], [-0.0, 6.46, 24.65], [-1.99, 7.7, 24.79], [1.97, 5.18, 24.75], [4.47, 7.72, 24.79], [-4.47, 5.18, 24.8], [3.19, 6.45, 26.26], [1.59, 3.42, 26.29], [-1.65, 9.47, 26.3], [-3.25, 6.46, 26.3], [1.66, 9.87, 26.36], [-1.67, 3.08, 26.32], [1.85, 5.22, 27.72], [-2.0, 7.72, 27.81], [-4.54, 5.26, 27.81], [4.42, 7.72, 27.75], [-0.05, 0.05, 27.87], [-0.07, 6.47, 27.95], [1.19, 2.05, 28.17], [-1.33, 10.98, 28.1], [1.27, 8.41, 28.22], [-1.35, 4.52, 28.18], [-3.3, 8.34, 29.7], [-0.09, 3.28, 29.79], [3.09, 7.63, 29.71], [3.0, 3.01, 40.79], [-5.2, 7.6, 40.25], [4.75, 4.87, 40.27], [1.13, 11.22, 40.31], [4.87, 7.69, 40.3], [1.93, 1.94, 37.45], [4.07, 4.08, 37.46], [0.85, 11.6, 37.41], [5.15, 7.31, 37.4], [3.0, 6.23, 35.87], [-0.23, 9.45, 35.86], [1.8, 10.56, 34.21], [4.65, 7.77, 34.22], [-5.37, 7.11, 33.83], [-1.29, 11.27, 33.62], [-3.54, 5.7, 30.13], [5.61, 7.23, 30.56], [1.62, 2.64, 31.68], [0.01, 9.79, 29.88], [0.76, 11.63, 31.71], [3.0, 9.46, 40.79], [1.25, 7.6, 40.25], [-1.7, 4.87, 40.27], [1.13, 4.77, 40.31], [-1.58, 7.69, 40.3], [1.93, 8.39, 37.45], [-2.38, 4.08, 37.46], [0.85, 5.15, 37.41], [-1.3, 7.31, 37.4], [-3.45, 6.23, 35.87], [-0.23, 3.0, 35.86], [1.95, 4.09, 34.26], [-2.33, 8.4, 34.31], [0.96, 7.25, 34.22], [-1.27, 5.12, 34.41], [3.03, 4.9, 29.92], [-1.46, 7.89, 31.53], [2.92, 8.82, 32.04], [-1.12, 4.81, 31.56], [1.09, 6.66, 31.43]], "relaxed_positions_A": [[3.25, 3.26, 7.57], [-2.42, 5.81, 7.21], [-3.04, 3.17, 7.63], [2.31, 5.37, 7.8], [-1.88, 7.77, 8.08], [-4.46, 5.19, 7.93], [4.33, 7.51, 7.9], [-0.01, 0.05, 8.03], [0.21, 6.35, 7.96], [1.32, 1.99, 8.19], [-1.2, 10.93, 8.19], [1.33, 8.43, 8.19], [-0.84, 4.19, 7.63], [0.03, 9.65, 9.71], [3.51, 4.94, 9.77], [-3.45, 8.02, 9.83], [0.0, 3.24, 9.63], [-3.1, 4.89, 9.81], [3.01, 7.95, 9.8], [-1.2, 10.89, 11.27], [1.19, 2.03, 11.25], [-1.25, 4.44, 11.2], [1.23, 8.42, 11.28], [-6.44, 6.45, 11.43], [-0.01, 6.42, 11.41], [-1.98, 7.68, 11.59], [1.99, 5.21, 11.55], [4.48, 7.67, 11.58], [-4.46, 5.21, 11.6], [3.22, 6.45, 13.07], [1.66, 3.43, 13.07], [-1.66, 9.47, 13.07], [-3.22, 6.45, 13.07], [1.66, 9.87, 13.07], [-1.66, 3.02, 13.07], [1.98, 5.2, 14.59], [-1.98, 7.69, 14.59], [-4.46, 5.2, 14.59], [4.46, 7.69, 14.59], [0.0, 0.0, 14.73], [0.0, 6.45, 14.73], [1.25, 1.98, 14.87], [-1.25, 10.91, 14.87], [1.25, 8.43, 14.87], [-1.25, 4.46, 14.87], [0.0, 9.67, 16.38], [3.43, 4.79, 16.38], [-3.43, 8.11, 16.38], [0.0, 3.22, 16.38], [-3.02, 4.79, 16.38], [3.02, 8.11, 16.38], [-1.25, 10.91, 17.9], [1.25, 1.98, 17.9], [-1.25, 4.46, 17.9], [1.25, 8.43, 17.9], [0.0, 0.0, 18.04], [0.0, 6.45, 18.04], [-1.98, 7.69, 18.17], [1.98, 5.2, 18.17], [4.46, 7.69, 18.17], [-4.46, 5.2, 18.17], [3.22, 6.45, 19.69], [1.66, 3.43, 19.69], [-1.66, 9.47, 19.69], [-3.22, 6.45, 19.69], [1.66, 9.87, 19.69], [-1.66, 3.02, 19.69], [1.98, 5.2, 21.2], [-1.98, 7.69, 21.2], [-4.46, 5.2, 21.2], [4.46, 7.69, 21.2], [0.0, 0.0, 21.34], [0.0, 6.45, 21.34], [1.25, 1.98, 21.48], [-1.25, 10.91, 21.48], [1.25, 8.43, 21.48], [-1.25, 4.46, 21.48], [0.0, 9.67, 23.0], [3.43, 4.79, 23.0], [-3.43, 8.11, 23.0], [0.0, 3.22, 23.0], [-3.02, 4.79, 23.0], [3.02, 8.11, 23.0], [-1.25, 10.92, 24.51], [1.24, 1.97, 24.5], [-1.24, 4.49, 24.51], [1.25, 8.45, 24.53], [-0.0, 12.89, 24.65], [-0.0, 6.47, 24.65], [-1.99, 7.7, 24.8], [1.97, 5.2, 24.75], [4.47, 7.72, 24.79], [-4.46, 5.19, 24.8], [3.19, 6.46, 26.27], [1.57, 3.43, 26.27], [-1.64, 9.48, 26.31], [-3.25, 6.48, 26.32], [1.66, 9.88, 26.35], [-1.66, 3.08, 26.31], [1.84, 5.21, 27.71], [-2.01, 7.76, 27.82], [-4.53, 5.26, 27.83], [4.42, 7.74, 27.75], [-0.05, 0.05, 27.83], [-0.09, 6.48, 27.92], [1.17, 2.04, 28.11], [-1.32, 10.98, 28.1], [1.26, 8.41, 28.2], [-1.37, 4.55, 28.15], [-3.35, 8.4, 29.73], [-0.18, 3.2, 29.73], [3.1, 7.64, 29.73], [3.15, 2.94, 40.83], [-5.05, 7.53, 40.3], [4.91, 4.81, 40.31], [1.28, 11.16, 40.35], [5.03, 7.63, 40.34], [2.09, 1.88, 37.5], [4.23, 4.01, 37.51], [1.0, 11.54, 37.46], [5.3, 7.24, 37.45], [3.15, 6.17, 35.91], [-0.07, 9.39, 35.91], [1.85, 10.59, 34.23], [4.72, 7.79, 34.27], [-5.26, 7.16, 33.94], [-1.31, 11.23, 33.84], [-3.65, 5.79, 30.21], [5.58, 7.16, 30.56], [1.5, 2.67, 31.67], [0.04, 9.79, 29.91], [0.68, 11.62, 31.82], [3.15, 9.39, 40.83], [1.4, 7.53, 40.3], [-1.54, 4.81, 40.31], [1.28, 4.71, 40.35], [-1.42, 7.63, 40.34], [2.09, 8.32, 37.5], [-2.22, 4.01, 37.51], [1.0, 5.09, 37.46], [-1.15, 7.24, 37.45], [-3.29, 6.17, 35.91], [-0.07, 2.94, 35.91], [2.07, 4.02, 34.29], [-2.17, 8.29, 34.3], [1.07, 7.2, 34.26], [-1.19, 5.0, 34.41], [3.08, 4.89, 29.9], [-1.44, 7.83, 31.47], [2.85, 8.7, 32.11], [-1.21, 4.77, 31.5], [1.05, 6.54, 31.33]], "largest_force_eV_per_A": 0.042}, "notes_on_the_results": {"warnings": ["Alone, the slab of PdS has states deep in its gap, as a face that isn't fully reconstructed does. Its bare levels, the dipole and the work may therefore be far from a real surface's, and so may the line-up where the crystals hardly bond.", "The Fermi level has reached r²SCAN's own conduction band, whose carriers hold it back, so the barriers are less sure. The edges are read just behind the relaxed atoms.", "A negative barrier's size isn't reliable, since the edges were corrected after the charge had settled, and the k-mesh misses the band's extremum. It means that there is little or no barrier, and that the other is about the gap.", "The joined cell has rearranged, moving an atom of Au in AuSn₄ by 2.3 Å, and another search could end elsewhere.", "Alone, the slab of PdS has rearranged, moving an atom of Pd by 2.1 Å. Its bare levels are that slab's, and the work is measured against it.", "Alone, the slab of AuSn₄ has rearranged, moving an atom of Au by 2.8 Å. Its bare levels are that slab's, and the work is measured against it.", "In the joined cell, through much of the slab of AuSn₄, some distances between neighbours have changed by about 0.4 Å beyond any strain, so it may no longer have the structure that is named."]}, "run_times": ["structure search with the learned potential PET-MAD and D3 (152 atoms): 538 s on 16 vCPUs (AMD EPYC).", "r²SCAN+rVV10 potentials and edges of a bulk crystal in our DFT code (16 atoms): 8 s on 16 vCPUs (Intel Xeon).", "HSE06 band edges of a bulk crystal in our DFT code (16 atoms): 10 s on 16 vCPUs (AMD EPYC).", "r²SCAN+rVV10 relaxation of a slab in our DFT code, 3 runs (40 to 152 atoms): 51 to 732 s each on 16 vCPUs (AMD EPYC, Intel Xeon).", "r²SCAN+rVV10 single point of a slab in our DFT code (152 atoms): 318 s on 60 vCPUs (Intel Xeon).", "r²SCAN+rVV10 single point of a slab in our DFT code, 2 runs (40 to 112 atoms): 90 to 176 s each on 16 vCPUs (AMD EPYC, Intel Xeon)."]}